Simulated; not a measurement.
{"series": "C at the Σ5 (001) twist boundary of fcc metals", "what_changes": "the host", "about": "These values are gathered from the members' own records, and the series may have further members that aren't given here. A pair of members is compared in the methods that have both. The methods disagree on it if two put it in opposite orders, each by more than any stated margin, and it's otherwise too close to tell if one is within that margin. Signs are counted likewise. A percentage is null where the mean size is within the margin. Agreement between methods doesn't show that they're right.", "quantities": [{"quantity": "segregation energy, in eV: the guest's lowest form at the boundary less its lowest in the bulk, so negative where it's bound", "methods_and_checks": ["r²SCAN relaxations, from a learned potential's search, with the other methods as single points on those structures, scaled to their own lattices. They're at 0 K, with one guest in a small periodic cell. In our tests on 14 cases in metals, twice the area moved the lowest segregation energy by 0.04 eV on average (6% of the mean size, and at most 0.20 eV), and the change in the work of separation by 0.05 eV on average (5% of the mean size, and at most 0.39 eV). Harder searches on other potentials found a form over 0.05 eV lower, in the bulk or at the boundary, in none of 40 random cases, and on the faces in 1 of 40. This sort missed its lab check, of segregation energies in metals. Differences between guests' enthalpies in one metal were off by 0.43 eV, or 139% of their measured size. The median of three of our higher-energy boundaries stood for a polycrystal. Ours is the lowest site's energy at 0 K, while a measurement is made hot, and averages over many sites."], "members": [{"member": "Cu", "r²SCAN": -0.87, "PBEsol": -0.91, "RPBE": -0.6}, {"member": "Rh", "r²SCAN": -0.58, "PBEsol": -0.63, "RPBE": -0.46}, {"member": "Ir", "note": "In PBEsol, at the boundary, there's no value. Another form or spin state lies over 0.05 eV below r²SCAN's lowest there, in that method.", "r²SCAN": -1.21, "RPBE": -1.03}], "agreement": {"margin": 0.05, "all methods": {"on_each_member's_sign": {"agree": 3, "disagree": 0}, "on_each_pair's_order": {"agree": 3, "disagree": 0}}, "RPBE against r²SCAN": {"on_each_member's_sign": {"agree": 3, "disagree": 0}, "on_each_pair's_order": {"agree": 3, "disagree": 0}, "mean_difference": 0.19, "mean_absolute_difference_as_percent_of_the_mean_size": 21.4, "mean_absolute_difference_in_changes_between_members_as_percent_of_their_mean_size": 23.8}, "PBEsol against r²SCAN": {"on_each_member's_sign": {"agree": 2, "disagree": 0}, "on_each_pair's_order": {"agree": 1, "disagree": 0}, "mean_difference": -0.045, "mean_absolute_difference_as_percent_of_the_mean_size": 6.2, "mean_absolute_difference_in_changes_between_members_as_percent_of_their_mean_size": 3.4}}}, {"quantity": "change in the ideal work of separation, in eV for each guest, when the boundary is parted into two free faces, with the guest in its lowest form on or just under either face", "methods_and_checks": ["r²SCAN relaxations, from a learned potential's search, with the other methods as single points on those structures, scaled to their own lattices. They're at 0 K, with one guest in a small periodic cell. In our tests on 14 cases in metals, twice the area moved the lowest segregation energy by 0.04 eV on average (6% of the mean size, and at most 0.20 eV), and the change in the work of separation by 0.05 eV on average (5% of the mean size, and at most 0.39 eV). Harder searches on other potentials found a form over 0.05 eV lower, in the bulk or at the boundary, in none of 40 random cases, and on the faces in 1 of 40. This sort passed its lab check, of the sign of a guest's effect on cohesion in metals. Most of those measurements are loose, and the size of the change is unchecked."], "members": [{"member": "Cu", "r²SCAN": -0.3, "PBEsol": -0.23, "RPBE": -0.33}, {"member": "Rh", "r²SCAN": -1.03, "PBEsol": -0.97, "RPBE": -0.93}, {"member": "Ir", "note": "In PBEsol, at the boundary, there's no value. Another form or spin state lies over 0.05 eV below r²SCAN's lowest there, in that method.", "r²SCAN": -1.81, "RPBE": -1.65}], "agreement": {"margin": 0.05, "all methods": {"on_each_member's_sign": {"agree": 3, "disagree": 0}, "on_each_pair's_order": {"agree": 3, "disagree": 0}}, "RPBE against r²SCAN": {"on_each_member's_sign": {"agree": 3, "disagree": 0}, "on_each_pair's_order": {"agree": 3, "disagree": 0}, "mean_difference": 0.0767, "mean_absolute_difference_as_percent_of_the_mean_size": 9.2, "mean_absolute_difference_in_changes_between_members_as_percent_of_their_mean_size": 12.6}, "PBEsol against r²SCAN": {"on_each_member's_sign": {"agree": 2, "disagree": 0}, "on_each_pair's_order": {"agree": 1, "disagree": 0}, "mean_difference": 0.065, "mean_absolute_difference_as_percent_of_the_mean_size": 9.8, "mean_absolute_difference_in_changes_between_members_as_percent_of_their_mean_size": 1.4}}}]}